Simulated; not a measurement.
{"material": "Fd-3m LaNi₂(110) on R-3 Zn₂SiO₄(11-20)", "family": "metals on semiconductors and insulators", "design": {"substrate": "Zn2SiO4", "film": "LaNi2", "fit": 1}, "method": "One abrupt interface between two stoichiometric slabs in vacuum, at 0 K, with the film strained to the substrate. Indices are on the axes of each space group's standard setting. Each crystal was relaxed beforehand in r²SCAN+rVV10 in VASP. The learned potential PET-MAD ranked its faces and endings, and with D3 chose the arrangement, and but for magnetic metals and some other magnets set the film's thinning and inner displacements and each slab's far face, which DFT holds as they are. r²SCAN+rVV10 in our DFT code (PAW, 480 eV, dipole correction) relaxed up to 6 Å on each side of the interface, and the same atoms of each slab alone, for up to three pairs of endings. The values are those of the pair with the highest work of separation less the cost of its two cuts, which is the potential's less what the bare slabs gain in DFT. Band edges are those of the unstrained bulk crystals in HSE06, plus any spin–orbit shift from r²SCAN in VASP, lined up by the atoms' potentials in each slab's middle, and followed to the interface along any field there.", "check_against_measurements": {"summary": "The barriers were compared with published measurements on 249 pairs, whatever face was measured and with a pair's two barriers related by its measured gap, and were 0.45 eV off for electrons and 0.53 for holes (root mean square), with the largest misses on wide gaps. Their differences between two substrates under one metal beat predicting none, though for electrons only narrowly without the gaps of over 5 eV, but those between two metals on one substrate didn't: they were 0.44 eV off against 0.38, though 70% of those measured at 0.2 eV or more had the right sign. The works were compared with those of 62 pairs, mostly from liquid drops on ceramics or glass and then raised by 28% (the median by which the solid metals' calculated surface energies exceed their liquids' measured surface tensions), and were 0.76 J/m² too high on average, most of all on nitrides, SiC and diamond, and their differences were worse than predicting none (1.04 against 0.54 J/m²). The dipole is unchecked. Where two metals' barriers were calculated to differ by 0.65 eV or more, the measured difference was typically a third of that, so a ranking of metals is the calculation's, and may not hold in real contacts. The 25 electron barriers that were calculated at 0.6 eV or less, with 1.5 eV or more for holes, were 0.5 eV too low on average. About a fifth of the library was added after this comparison: most of its magnets, ordered alloys and semimetals, every crystal of over 24 atoms, and those with Pr, Nd or a noble gas. Eleven electron barriers with those metals, seven of them Cr's, were then 0.77 eV off, or 0.43 without Cr on BN, which was 2.2 eV too low. Three more were stopped unfinished.", "properties": {"electron barrier": {"bar": "missed, with an error in a change of substrate of 0.63 eV, against a bar of 0.40 and 1.31 for predicting no change", "least_change_taken_as_resolved": "0.65 eV"}, "hole barrier": {"bar": "missed, with an error in a change of substrate of 0.80 eV, against a bar of 0.40 and 1.71 for predicting no change", "least_change_taken_as_resolved": "0.8 eV"}}, "failed": {"a barrier's change between two metals on one substrate": "an error of 0.44 eV, against a bar of 0.40 and 0.38 for predicting no change", "work of separation": "an error in a change of 1.04 J/m², against a bar of 0.45 and 0.54 for predicting no change"}}, "known_limit": "Against measurements of liquid metals on crystals with a gap, this method's works of separation did worse than predicting no change. They are those of ideal, clean faces, and can be many times the measured ones, above all on diamond, SiC and nitrides.", "warnings": ["Only those faces of Zn₂SiO₄ that have small cells were tried, so it may have one of lower energy.", "Nothing tests how far the two crystals would react in time, or whether this interface could be grown. Other faces, endings or oxygen contents can give very different values."], "caution": "Some of these results are doubtful; see the notes after them.", "substrate": {"formula": "Zn2SiO4", "space_group": "R-3", "lattice_lengths_A": [13.916, 13.916, 9.281], "face": "(11-20)", "cells_in_the_ending": 1, "outer_planes_before_relaxing": "O, O₂ at 0.4 Å, Zn₂Si at 1.2 Å, Zn₂Si at 1.6 Å", "on_the_relaxed_bare_face": "each element's outermost atom lies at a depth of 0.0 Å for O, 0.8 Å for Zn and 0.9 Å for Si", "hse06_gap_eV": 4.85, "r2scan_rvv10_gap_without_spin_orbit_coupling_eV": 3.43, "spin_orbit_coupling_included": true, "bare_ionisation_energy_eV": 9.25, "bare_electron_affinity_eV": 4.4}, "film": {"formula": "LaNi2", "space_group": "Fd-3m", "lattice_lengths_A": [7.277, 7.277, 7.277], "face": "(110)", "cells_in_the_ending": 1, "outer_planes_before_relaxing": "Ni₂, La₂Ni₂ at 1.3 Å, Ni₂ at 2.6 Å", "on_the_relaxed_bare_face": "each element's outermost atom lies at a depth of 0.0 Å for La and 1.2 Å for Ni", "note": "The lattice lengths are the unstrained crystal's, and the bare levels the strained film's.", "bare_work_function_eV": 2.92}, "fit": "2 cells of LaNi₂(110) on 1 of Zn₂SiO₄(11-20), with [1-12] along [1-10-1], in 74.6 Å² and 186 atoms; the film is strained by +4.1% and −4.4% in the plane and +0.5% along its normal", "values": {"electron_barrier_eV": 0.99, "hole_barrier_eV": 3.86, "work_of_separation_J_per_m2": 2.48, "shortest_distance_across_A": 1.9, "interface_dipole_eV": -2.48}, "standard_errors": {"work_of_separation_J_per_m2": 0.02, "electron_barrier_eV": 0.09, "hole_barrier_eV": 0.09, "interface_dipole_eV": 0.26, "shortest_distance_across_A": 0.23}, "definitions": {"electron_barrier_eV": "The substrate's conduction edge less the Fermi level.", "hole_barrier_eV": "The Fermi level less the substrate's valence edge.", "work_of_separation_J_per_m2": "The energy to part the interface into two relaxed slabs, with the film still strained.", "shortest_distance_across_A": "The shortest distance between an atom of the substrate and one of the film.", "interface_dipole_eV": "How far joining raises the film's levels against the substrate's, from where a common vacuum level puts them.", "standard_errors": "Rough allowances for tied endings, a field in a slab, charge in r²SCAN's bands or a semimetal's gap on the k-mesh. They aren't statistical, and leave out the method's own error."}, "search": ["the learned potential PET-MAD, with D3's dispersion, relaxed 32 placings of 2 pairs of endings, and has a work of separation of 2.50 J/m² for this one", "Zn₂SiO₄ ends, before relaxing and in one cell of its face, in O, O₂ at 0.4 Å, Zn₂Si at 1.2 Å, Zn₂Si at 1.6 Å", "LaNi₂ ends, before relaxing and in one cell of its face, in Ni₂, La₂Ni₂ at 1.3 Å, Ni₂ at 2.6 Å"], "other_endings": ["in the same DFT with LaNi₂ ending in La₂Ni₂, Ni₂ at 1.3 Å, La₂Ni₂ at 2.6 Å, which ranks 0.03 J/m² behind: electron barrier 1.18 eV, hole barrier 3.67 eV, dipole −3.00 eV and work of separation 2.53 J/m², with a bare work function of 2.58 eV for LaNi₂ and La–O nearest across (its joined cell's furthest atom, of La, moved 2.23 Å; less sure, for a rearranged joined cell, a rearranged bare slab and the start of a reaction or of mixing)", "another pair of endings ties with the first, in this ranking or in the potential's alone, so its values could have come first"], "bonding": "shortest distance across 1.90 Å (Ni–O, the film's atom first); contacts within 1.17 times their covalent radii and 0.7 Å of both atoms' shortest: Ni–O 2.7 per nm² at 1.90–2.04 Å, Ni–Zn 5.4 per nm² at 2.40–2.48 Å, La–O 8.0 per nm² at 2.40–3.18 Å, La–Si 2.7 per nm² at 3.08–3.57 Å", "structure": {"cell_A": [[8.61, 0.0, 0.0], [3.335, 8.661, 0.0], [0.0, 0.0, 48.0]], "symbols": "O O O Zn Zn Si Zn Si Zn O O O O O O O O O Zn Zn Si Si Zn Zn O O O O O O O O O Zn Si Zn Si Zn Zn O O O O O O Zn Zn Si Zn Si Zn O O O O O O O O O Zn Zn Si Si Zn Zn O O O O O O O O O Zn Si Zn Si Zn Zn O O O O O O Zn Zn Si Zn Si Zn O O O O O O O O O Zn Zn Si Si Zn Zn O O O O O O O O O Zn Si Zn Si Zn Zn O O O La La Ni Ni Ni Ni La La Ni Ni Ni Ni La La Ni Ni Ni Ni La La Ni Ni Ni Ni La La Ni Ni Ni Ni La La Ni Ni Ni Ni La La Ni Ni Ni Ni La La Ni Ni Ni Ni La La Ni Ni Ni Ni La La Ni Ni Ni Ni", "substrate_atoms": 126, "positions_from_the_learned_potential_A": [[4.06, 8.27, 7.53], [9.6, 6.92, 7.58], [8.68, 4.38, 7.44], [10.82, 8.16, 8.18], [8.24, 3.01, 8.54], [9.25, 5.58, 8.34], [3.7, 4.58, 8.98], [4.64, 7.5, 8.82], [2.53, 1.47, 9.39], [5.05, 5.88, 8.77], [6.01, 8.24, 9.4], [10.5, 4.94, 9.27], [4.01, 2.66, 9.27], [8.17, 5.96, 9.57], [3.31, 7.55, 9.78], [6.56, 3.19, 9.45], [5.83, 0.62, 9.4], [9.34, 2.07, 9.75], [6.49, 5.13, 9.89], [7.94, 7.85, 9.88], [5.45, 2.11, 9.92], [9.3, 2.24, 11.38], [10.29, 5.18, 11.19], [11.49, 8.02, 11.54], [5.24, 2.15, 11.55], [9.06, 3.77, 11.84], [8.2, 1.23, 12.02], [6.11, 5.15, 11.81], [9.96, 6.92, 11.92], [2.2, 1.71, 11.78], [7.56, 7.92, 11.86], [3.49, 4.74, 11.99], [4.5, 7.25, 12.28], [3.66, 2.84, 12.45], [4.74, 5.68, 12.52], [5.88, 8.57, 12.5], [8.73, 7.42, 12.86], [6.54, 1.64, 12.9], [7.59, 4.56, 12.93], [9.29, 8.66, 13.75], [8.29, 6.16, 13.81], [7.02, 3.11, 14.08], [4.93, 5.55, 14.14], [3.66, 2.5, 14.4], [2.65, 0.01, 14.46], [4.36, 4.1, 15.29], [5.41, 7.02, 15.31], [3.22, 1.24, 15.36], [6.17, 0.09, 15.69], [7.24, 3.01, 15.7], [8.39, 5.87, 15.76], [7.51, 1.45, 16.07], [8.51, 3.95, 16.14], [4.46, 0.77, 16.3], [9.87, 6.97, 16.35], [2.03, 1.71, 16.38], [5.86, 3.54, 16.38], [3.86, 7.43, 16.43], [2.96, 4.9, 16.43], [6.76, 6.51, 16.61], [0.49, 0.66, 16.9], [1.65, 3.53, 16.94], [2.69, 6.43, 16.94], [6.62, 6.56, 18.23], [4.32, 0.8, 18.23], [5.49, 3.67, 18.28], [2.55, 6.48, 18.57], [6.35, 8.09, 18.74], [5.45, 5.56, 18.75], [8.72, 0.79, 18.79], [3.95, 2.62, 18.8], [8.05, 6.03, 18.83], [1.51, 3.56, 18.88], [6.07, 0.38, 19.03], [7.07, 2.88, 19.1], [9.53, 7.13, 19.41], [7.34, 1.32, 19.48], [8.41, 4.24, 19.48], [2.76, 3.09, 19.82], [3.9, 5.97, 19.86], [1.62, 0.23, 19.89], [3.32, 4.33, 20.71], [2.31, 1.83, 20.77], [4.38, 7.44, 21.03], [7.57, 1.22, 21.1], [9.63, 6.83, 21.36], [8.63, 4.34, 21.42], [10.33, 8.43, 22.24], [8.05, 2.69, 22.27], [9.19, 5.57, 22.31], [3.61, 4.4, 22.62], [4.62, 7.34, 22.64], [2.43, 1.57, 22.71], [4.92, 5.79, 23.04], [5.88, 8.31, 23.03], [10.48, 5.09, 23.19], [3.93, 2.63, 23.33], [8.05, 6.05, 23.38], [3.23, 7.88, 23.32], [6.53, 3.07, 23.47], [5.64, 0.56, 23.5], [9.42, 2.17, 23.64], [6.51, 4.97, 23.81], [7.58, 7.89, 23.83], [5.33, 2.09, 24.01], [9.38, 2.25, 25.26], [10.36, 5.19, 25.05], [11.58, 8.16, 25.2], [5.16, 2.17, 25.63], [9.18, 3.81, 25.77], [8.19, 1.31, 25.92], [6.25, 5.07, 25.73], [10.11, 7.0, 25.88], [2.15, 1.69, 25.94], [7.46, 7.81, 25.76], [3.53, 4.9, 25.98], [4.66, 7.29, 25.69], [3.64, 2.82, 26.79], [4.91, 5.79, 26.25], [5.85, 8.53, 26.77], [8.71, 7.42, 26.67], [6.53, 1.9, 27.03], [7.61, 4.25, 26.94], [5.69, 0.05, 27.63], [8.48, 6.09, 27.61], [4.96, 5.95, 27.89], [10.28, 5.13, 40.56], [6.83, 5.96, 40.56], [4.25, 5.55, 39.97], [5.57, 3.39, 40.05], [9.28, 7.66, 39.11], [7.84, 3.42, 39.11], [5.76, 4.97, 37.68], [5.4, 1.78, 37.67], [8.56, 5.55, 37.95], [7.24, 7.71, 37.86], [7.76, 3.39, 36.46], [9.36, 7.7, 36.46], [10.01, 4.97, 35.18], [7.12, 6.12, 35.19], [4.26, 5.55, 35.18], [5.57, 3.38, 35.18], [9.44, 7.68, 33.95], [7.67, 3.39, 33.94], [5.46, 5.17, 32.63], [5.48, 1.79, 32.65], [8.34, 5.5, 32.67], [7.28, 7.73, 32.67], [7.74, 3.43, 31.43], [9.3, 7.77, 31.45], [2.49, 5.65, 28.14], [7.2, 5.84, 29.64], [4.35, 5.53, 30.27], [5.47, 3.35, 30.39], [9.89, 8.03, 29.19], [7.29, 3.07, 28.99], [4.31, 0.8, 40.56], [0.86, 1.63, 40.56], [6.89, 1.22, 39.97], [11.54, 7.72, 40.05], [3.31, 3.33, 39.11], [5.2, 7.75, 39.11], [8.39, 0.64, 37.68], [2.77, 6.11, 37.67], [2.59, 1.21, 37.95], [9.88, 3.38, 37.86], [5.12, 7.73, 36.46], [3.39, 3.36, 36.46], [4.03, 0.64, 35.18], [1.14, 1.79, 35.19], [6.9, 1.22, 35.18], [11.54, 7.71, 35.18], [3.39, 3.37, 33.97], [5.1, 7.73, 33.96], [8.52, 0.51, 32.52], [10.76, 5.66, 31.85], [2.66, 1.2, 32.61], [9.79, 3.24, 32.71], [5.38, 7.82, 31.32], [3.26, 3.23, 31.47], [4.17, 0.86, 29.55], [0.8, 1.79, 28.81], [7.01, 1.26, 30.45], [3.2, 7.74, 30.31], [3.36, 3.39, 29.14], [5.17, 7.64, 28.97]], "relaxed_positions_A": [[4.06, 8.27, 7.53], [9.6, 6.92, 7.58], [8.68, 4.38, 7.44], [10.82, 8.16, 8.18], [8.24, 3.01, 8.54], [9.25, 5.58, 8.34], [3.7, 4.58, 8.98], [4.64, 7.5, 8.82], [2.53, 1.47, 9.39], [5.05, 5.88, 8.77], [6.01, 8.24, 9.4], [10.5, 4.94, 9.27], [4.01, 2.66, 9.27], [8.17, 5.96, 9.57], [3.31, 7.55, 9.78], [6.56, 3.19, 9.45], [5.83, 0.62, 9.4], [9.34, 2.07, 9.75], [6.49, 5.13, 9.89], [7.94, 7.85, 9.88], [5.45, 2.11, 9.92], [9.3, 2.24, 11.38], [10.29, 5.18, 11.19], [11.49, 8.02, 11.54], [5.24, 2.15, 11.55], [9.06, 3.77, 11.84], [8.2, 1.23, 12.02], [6.11, 5.15, 11.81], [9.96, 6.92, 11.92], [2.2, 1.71, 11.78], [7.56, 7.92, 11.86], [3.49, 4.74, 11.99], [4.5, 7.25, 12.28], [3.66, 2.84, 12.45], [4.74, 5.68, 12.52], [5.88, 8.57, 12.5], [8.73, 7.42, 12.86], [6.54, 1.64, 12.9], [7.59, 4.56, 12.93], [9.29, 8.66, 13.75], [8.29, 6.16, 13.81], [7.02, 3.11, 14.08], [4.93, 5.55, 14.14], [3.66, 2.5, 14.4], [2.65, 0.01, 14.46], [4.36, 4.1, 15.29], [5.41, 7.02, 15.31], [3.22, 1.24, 15.36], [6.17, 0.09, 15.69], [7.24, 3.01, 15.7], [8.39, 5.87, 15.76], [7.51, 1.45, 16.07], [8.51, 3.95, 16.14], [4.46, 0.77, 16.3], [9.87, 6.97, 16.35], [2.03, 1.71, 16.38], [5.86, 3.54, 16.38], [3.86, 7.43, 16.43], [2.96, 4.9, 16.43], [6.76, 6.51, 16.61], [0.49, 0.66, 16.9], [1.65, 3.53, 16.94], [2.69, 6.43, 16.94], [6.62, 6.56, 18.23], [4.32, 0.8, 18.23], [5.49, 3.67, 18.28], [2.55, 6.48, 18.57], [6.35, 8.09, 18.74], [5.45, 5.56, 18.75], [8.72, 0.79, 18.79], [3.95, 2.62, 18.8], [8.05, 6.03, 18.83], [1.51, 3.56, 18.88], [6.07, 0.38, 19.03], [7.07, 2.88, 19.1], [9.53, 7.13, 19.41], [7.34, 1.32, 19.48], [8.41, 4.24, 19.48], [2.76, 3.09, 19.82], [3.9, 5.97, 19.86], [1.62, 0.23, 19.89], [3.32, 4.33, 20.71], [2.31, 1.83, 20.77], [4.38, 7.44, 21.03], [7.57, 1.22, 21.1], [9.63, 6.83, 21.36], [8.63, 4.34, 21.42], [10.33, 8.43, 22.24], [8.05, 2.69, 22.27], [9.19, 5.57, 22.31], [3.61, 4.41, 22.64], [4.62, 7.35, 22.65], [2.42, 1.58, 22.73], [4.93, 5.79, 23.03], [5.88, 8.31, 23.01], [10.48, 5.09, 23.19], [3.93, 2.64, 23.31], [8.05, 6.05, 23.37], [3.23, 7.89, 23.32], [6.53, 3.08, 23.45], [5.63, 0.57, 23.46], [9.4, 2.17, 23.62], [6.51, 4.97, 23.86], [7.58, 7.9, 23.84], [5.33, 2.1, 23.99], [9.37, 2.24, 25.25], [10.36, 5.19, 25.06], [11.59, 8.15, 25.22], [5.16, 2.17, 25.61], [9.16, 3.8, 25.75], [8.18, 1.31, 25.9], [6.23, 5.07, 25.76], [10.1, 7.01, 25.84], [2.15, 1.68, 25.89], [7.45, 7.82, 25.75], [3.51, 4.89, 25.98], [4.65, 7.28, 25.72], [3.63, 2.79, 26.8], [4.88, 5.78, 26.28], [5.86, 8.53, 26.79], [8.72, 7.43, 26.65], [6.5, 1.92, 27.04], [7.6, 4.23, 26.95], [5.7, 0.07, 27.61], [8.49, 6.09, 27.58], [4.91, 5.91, 27.93], [10.31, 5.15, 40.6], [6.86, 5.98, 40.6], [4.28, 5.57, 40.01], [5.6, 3.4, 40.09], [9.31, 7.68, 39.15], [7.87, 3.43, 39.15], [5.78, 4.99, 37.72], [5.43, 1.8, 37.71], [8.59, 5.56, 37.99], [7.27, 7.73, 37.9], [7.78, 3.41, 36.5], [9.39, 7.71, 36.51], [10.03, 4.99, 35.22], [7.14, 6.14, 35.23], [4.29, 5.57, 35.23], [5.6, 3.4, 35.22], [9.45, 7.7, 33.98], [7.71, 3.39, 33.99], [5.56, 5.13, 32.64], [5.51, 1.79, 32.67], [8.38, 5.5, 32.69], [7.3, 7.73, 32.67], [7.77, 3.42, 31.42], [9.34, 7.72, 31.47], [2.45, 5.6, 28.18], [7.23, 5.87, 29.61], [4.38, 5.53, 30.28], [5.49, 3.34, 30.41], [9.81, 7.99, 29.18], [7.3, 3.06, 29.02], [4.33, 0.82, 40.6], [0.88, 1.65, 40.6], [6.91, 1.23, 40.01], [11.57, 7.73, 40.09], [3.34, 3.35, 39.15], [5.23, 7.77, 39.15], [8.42, 0.66, 37.72], [2.79, 6.13, 37.71], [2.62, 1.23, 37.99], [9.9, 3.4, 37.9], [5.15, 7.74, 36.5], [3.42, 3.38, 36.51], [4.06, 0.66, 35.22], [1.17, 1.81, 35.23], [6.92, 1.24, 35.23], [11.57, 7.73, 35.22], [3.42, 3.37, 33.99], [5.12, 7.71, 33.97], [8.54, 0.54, 32.57], [10.88, 5.67, 31.99], [2.67, 1.18, 32.67], [9.81, 3.23, 32.7], [5.33, 7.79, 31.35], [3.27, 3.2, 31.48], [4.11, 0.82, 29.6], [0.8, 1.81, 28.79], [7.0, 1.2, 30.45], [3.14, 7.73, 30.34], [3.37, 3.36, 29.15], [5.12, 7.64, 28.98]], "largest_force_eV_per_A": 0.051}, "notes_on_the_results": {"warnings": ["The joined cell has rearranged, moving an atom of La in LaNi₂ by 2.2 Å, and another search could end elsewhere.", "The crystals have begun to react or mix, and the values include that. These atoms have lost at least half of their shortest bonds to their own crystal, and are bonded to the other: 1 La of LaNi₂ (from Ni to O).", "Alone, the slab of LaNi₂ has rearranged, moving an atom of La by 2.9 Å. Its bare levels are that slab's, and the work is measured against it."]}, "run_times": ["structure search with the learned potential PET-MAD and D3 (186 atoms): 736 s on 16 vCPUs (AMD EPYC).", "r²SCAN+rVV10 potentials and edges of a bulk crystal in our DFT code (42 atoms): 16 s on 16 vCPUs (Intel Xeon).", "HSE06 band edges of a bulk crystal in our DFT code (42 atoms): 19 s on 60 vCPUs (AMD EPYC).", "r²SCAN+rVV10 relaxation of a slab in our DFT code, 4 runs (60 to 186 atoms): 59 to 985 s each on 16 vCPUs (AMD EPYC, Intel Xeon).", "r²SCAN+rVV10 single point of a slab in our DFT code, 2 runs (186 atoms): 328 to 461 s each on 60 vCPUs (AMD EPYC, Intel Xeon).", "r²SCAN+rVV10 single point of a slab in our DFT code (126 atoms): 128 s on 16 vCPUs (AMD EPYC).", "r²SCAN+rVV10 single point of a slab in our DFT code, 2 runs (60 atoms): 305 to 535 s each on 16 vCPUs (AMD EPYC).", "r²SCAN+rVV10 relaxation of a slab in our DFT code (60 atoms): 478 s on 16 vCPUs (Intel Xeon)."]}